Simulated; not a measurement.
{"material": "P-3m1 Pd₃P₂S₈(0001) on F-43m BAs(111)B", "family": "junctions of semiconductors and insulators", "design": {"substrate": "BAs", "film": "Pd3P2S8", "fit": 1}, "method": "One abrupt interface between two stoichiometric slabs in vacuum, at 0 K, with the film strained to the substrate. Indices are on the axes of each space group's standard setting. Each crystal was relaxed beforehand in r²SCAN+rVV10 in VASP. The learned potential PET-MAD ranked its faces and endings, and with D3 chose the arrangement, and but for magnetic metals and some other magnets set the film's thinning and inner displacements and each slab's far face, which DFT holds as they are. r²SCAN+rVV10 in our DFT code (PAW, 480 eV, dipole correction) relaxed up to 6 Å on each side of the interface, and the same atoms of each slab alone, for up to three pairs of endings. The values are those of the pair with the highest work of separation less the cost of its two cuts, which is the potential's less what the bare slabs gain in DFT. Band edges are those of the unstrained bulk crystals in HSE06, plus any spin–orbit shift from r²SCAN in VASP, lined up by the atoms' potentials in each slab's middle, and followed to the interface along any field there.", "check_against_measurements": {"summary": "The valence offsets were compared with published measurements on 103 pairs, whatever face was measured, and the conduction offsets on 40, many of them derived from measured gaps. They were 0.91 and 0.93 eV off (root mean square). Half of the valence offsets were within 0.38 eV, but 19 missed by over 1 eV, and the worst by 3.9 eV. Sorted afterwards, those with a face that is said to be made neutral by a partly filled plane, or with a warning of a field, did no better than predicting no change, and those with a gap of over 6 eV were about 1.2 eV off. The work and the dipole are unchecked. About a fifth of the library was added after this comparison: most of its magnets, ordered alloys and semimetals, every crystal of over 24 atoms, and those with Pr, Nd or a noble gas.", "properties": {"valence offset": {"bar": "missed, with a mean error in a change of 0.92 eV, against a bar of 0.35 and 1.76 for predicting no change", "least_change_taken_as_resolved": "0.95 eV"}, "conduction offset": {"bar": "missed, with a mean error in a change of 0.70 eV, against a bar of 0.35 and 1.42 for predicting no change", "least_change_taken_as_resolved": "0.95 eV"}}}, "known_limit": "Our DFT code often warns that a k-mesh, which is shifted off Γ, lacks the crystal's symmetry. For 107 bulk crystals with that warning, the HSE06 gaps were within 0.1 eV of VASP's. Its effect on the slabs is untested.", "warnings": ["Nothing tests how far the two crystals would react in time, or whether this interface could be grown. Other faces, endings or oxygen contents can give very different values."], "caution": "Some of these results are doubtful; see the notes after them.", "substrate": {"formula": "BAs", "space_group": "F-43m", "lattice_lengths_A": [4.78, 4.78, 4.78], "face": "(111)B", "cells_in_the_ending": 4, "outer_planes_before_relaxing": "B, As₄ at 2.1 Å, B₄ at 2.8 Å", "on_the_relaxed_bare_face": "each element's outermost atom lies at a depth of 0.0 Å for B and 0.5 Å for As", "hse06_gap_eV": 1.75, "r2scan_rvv10_gap_without_spin_orbit_coupling_eV": 1.34, "spin_orbit_coupling_included": true, "bare_ionisation_energy_eV": 5.32, "bare_electron_affinity_eV": 3.56}, "film": {"formula": "Pd3P2S8", "space_group": "P-3m1", "lattice_lengths_A": [6.863, 6.863, 7.261], "face": "(0001)", "cells_in_the_ending": 1, "outer_planes_before_relaxing": "S, P at 1.9 Å, S₃ at 3.0 Å", "on_the_relaxed_bare_face": "each element's outermost atom lies at a depth of 0.0 Å for S, 1.9 Å for P and 4.4 Å for Pd", "note": "The lattice lengths are the unstrained crystal's, and the bare levels the strained film's.", "hse06_gap_eV": 2.52, "r2scan_rvv10_gap_without_spin_orbit_coupling_eV": 1.69, "spin_orbit_coupling_included": true, "bare_ionisation_energy_eV": 7.01, "bare_electron_affinity_eV": 4.49}, "fit": "1 cell of Pd₃P₂S₈(0001) on 4 of BAs(111)B, with [1-210] along [10-1], in 39.6 Å² and 103 atoms; the film is strained by −1.5% and −1.5% in the plane and +1.4% along its normal", "values": {"valence_offset_eV": -1.94, "conduction_offset_eV": -1.17, "work_of_separation_J_per_m2": 0.87, "shortest_distance_across_A": 1.9, "interface_dipole_eV": -0.24, "alignment": "staggered (type II), with the lower conduction edge in Pd₃P₂S₈ and the higher valence edge in BAs"}, "standard_errors": {"valence_offset_eV": 0.06, "conduction_offset_eV": 0.06, "interface_dipole_eV": 0.06}, "definitions": {"valence_offset_eV": "The film's valence edge less the substrate's.", "conduction_offset_eV": "The film's conduction edge less the substrate's.", "work_of_separation_J_per_m2": "The energy to part the interface into two relaxed slabs, with the film still strained.", "shortest_distance_across_A": "The shortest distance between an atom of the substrate and one of the film.", "interface_dipole_eV": "How far joining raises the film's levels against the substrate's, from where a common vacuum level puts them.", "standard_errors": "Rough allowances for tied endings, a field in a slab, charge in r²SCAN's bands or a semimetal's gap on the k-mesh. They aren't statistical, and leave out the method's own error."}, "search": ["the learned potential PET-MAD, with D3's dispersion, relaxed 32 placings of 2 pairs of endings, and has a work of separation of 1.10 J/m² for this one", "BAs(111)B is made neutral by a partly filled outer plane, and ends, before relaxing and in 4 cells of its face, in B, As₄ at 2.1 Å, B₄ at 2.8 Å", "Pd₃P₂S₈ ends, before relaxing and in one cell of its face, in S, P at 1.9 Å, S₃ at 3.0 Å"], "other_endings": ["in the same DFT with BAs ending in As₃, B₄ at 0.7 Å, As₄ at 2.8 Å, which ranks 0.24 J/m² behind: valence offset −1.85 eV, conduction offset −1.08 eV, dipole −0.84 eV and work of separation 0.53 J/m², with a bare ionisation energy of 6.00 eV for BAs and S–B nearest across (its joined cell's furthest atom, of P, moved 0.17 Å; less sure, for a field in a slab and states deep in a bare slab's gap)"], "bonding": "shortest distance across 1.90 Å (S–B, the film's atom first); contacts within 1.17 times their covalent radii and 0.7 Å of both atoms' shortest: S–B 2.5 per nm² at 1.90 Å, P–B 2.5 per nm² at 1.91 Å, S–As 2.5 per nm² at 2.28 Å", "structure": {"cell_A": [[6.761, 0.0, 0.0], [-3.38, 5.855, 0.0], [0.0, 0.0, 57.6]], "symbols": "B B B As As As As B B B B As As As As B B B B As As As As B B B B As As As As B B B B As As As As B B B B As As As As B B B B As As As As B B B B As As As As B S P S S S Pd Pd Pd S S S P S S P S S S Pd Pd Pd S S S P S S P S S S Pd Pd Pd S S S P S", "substrate_atoms": 64, "positions_from_the_learned_potential_A": [[0.07, 3.87, 6.68], [1.69, 1.06, 6.68], [3.32, 3.87, 6.68], [3.5, 1.89, 6.82], [1.69, 5.02, 6.82], [-0.11, 1.89, 6.82], [-1.69, 4.88, 6.88], [1.69, 4.89, 8.97], [3.39, 1.95, 8.97], [-1.69, 4.88, 9.02], [-0.0, 1.95, 8.97], [-1.69, 2.93, 9.67], [-0.0, 0.0, 9.67], [1.69, 2.93, 9.66], [3.39, 0.0, 9.67], [0.0, 0.0, 11.73], [-1.69, 2.93, 11.73], [3.38, -0.0, 11.73], [1.69, 2.93, 11.73], [0.0, 3.9, 12.42], [1.69, 0.98, 12.42], [3.38, 3.9, 12.42], [5.07, 0.98, 12.42], [1.69, 0.98, 14.49], [0.0, 3.9, 14.49], [5.07, 0.98, 14.49], [3.38, 3.9, 14.49], [1.69, 4.88, 15.18], [3.38, 1.95, 15.18], [-1.69, 4.88, 15.18], [0.0, 1.95, 15.18], [3.38, 1.95, 17.25], [1.69, 4.88, 17.25], [0.0, 1.95, 17.25], [-1.69, 4.88, 17.25], [0.0, 0.0, 17.94], [-1.69, 2.93, 17.94], [3.38, -0.0, 17.94], [1.69, 2.93, 17.94], [-1.69, 2.93, 20.01], [-0.0, 0.0, 20.01], [1.69, 2.93, 20.01], [3.38, -0.0, 20.01], [1.69, 0.98, 20.7], [0.0, 3.9, 20.7], [5.07, 0.98, 20.7], [3.38, 3.9, 20.7], [-0.01, 3.9, 22.75], [1.69, 0.97, 22.79], [3.39, 3.88, 22.77], [5.05, 1.0, 22.77], [3.36, 1.94, 23.56], [1.69, 4.88, 23.32], [-0.01, 1.96, 23.47], [-1.69, 4.87, 23.47], [1.7, 4.89, 25.29], [3.41, 1.97, 25.74], [-1.64, 4.8, 25.58], [-0.04, 2.04, 25.58], [-1.68, 2.93, 26.45], [-0.0, 0.0, 26.03], [1.64, 3.06, 26.25], [0.09, 5.74, 26.25], [1.19, 4.6, 27.71], [0.38, 0.23, 50.92], [0.38, 0.23, 49.03], [1.96, 1.15, 47.95], [5.55, 1.15, 47.95], [3.75, 4.26, 47.95], [-1.31, 5.11, 46.57], [0.38, 2.18, 46.57], [2.06, 5.11, 46.58], [-1.21, 3.22, 45.2], [1.96, 3.22, 45.2], [3.76, 0.11, 45.2], [0.38, 4.14, 44.14], [0.38, 0.23, 43.57], [0.38, 4.14, 42.23], [0.38, 0.23, 41.66], [1.97, 1.14, 40.6], [5.56, 1.16, 40.61], [3.74, 4.25, 40.61], [-1.32, 5.11, 39.22], [0.38, 2.19, 39.22], [2.06, 5.12, 39.22], [-1.21, 3.22, 37.83], [1.97, 3.22, 37.84], [3.76, 0.11, 37.84], [0.38, 4.14, 36.78], [0.38, 0.23, 36.21], [0.38, 4.14, 34.87], [0.38, 0.23, 34.3], [1.94, 1.14, 33.2], [5.56, 1.16, 33.23], [3.77, 4.25, 33.22], [-1.33, 5.11, 31.82], [0.37, 2.17, 31.83], [2.1, 5.13, 31.88], [-1.16, 3.25, 30.32], [2.01, 3.18, 30.51], [3.75, 0.17, 30.51], [0.52, 4.22, 29.49], [2.79, 5.52, 28.17]], "relaxed_positions_A": [[0.07, 3.87, 6.68], [1.69, 1.06, 6.68], [3.32, 3.87, 6.68], [3.5, 1.89, 6.82], [1.69, 5.02, 6.82], [-0.11, 1.89, 6.82], [-1.69, 4.88, 6.88], [1.69, 4.89, 8.97], [3.39, 1.95, 8.97], [-1.69, 4.88, 9.02], [-0.0, 1.95, 8.97], [-1.69, 2.93, 9.67], [-0.0, 0.0, 9.67], [1.69, 2.93, 9.66], [3.39, 0.0, 9.67], [0.0, 0.0, 11.73], [-1.69, 2.93, 11.73], [3.38, 0.0, 11.73], [1.69, 2.93, 11.73], [0.0, 3.9, 12.42], [1.69, 0.98, 12.42], [3.38, 3.9, 12.42], [5.07, 0.98, 12.42], [1.69, 0.98, 14.49], [0.0, 3.9, 14.49], [5.07, 0.98, 14.49], [3.38, 3.9, 14.49], [1.69, 4.88, 15.18], [3.38, 1.95, 15.18], [-1.69, 4.88, 15.18], [0.0, 1.95, 15.18], [3.38, 1.95, 17.25], [1.69, 4.88, 17.25], [0.0, 1.95, 17.25], [-1.69, 4.88, 17.25], [0.0, 0.0, 17.94], [-1.69, 2.93, 17.94], [3.38, 0.0, 17.94], [1.69, 2.93, 17.94], [-1.69, 2.93, 20.01], [0.0, 0.0, 20.01], [1.69, 2.93, 20.01], [3.38, 0.0, 20.01], [1.69, 0.98, 20.7], [0.0, 3.9, 20.7], [5.07, 0.98, 20.7], [3.38, 3.9, 20.7], [-0.0, 3.9, 22.75], [1.69, 0.98, 22.79], [3.4, 3.88, 22.77], [5.06, 1.0, 22.77], [3.37, 1.95, 23.55], [1.7, 4.89, 23.33], [-0.0, 1.96, 23.48], [-1.68, 4.87, 23.48], [1.72, 4.9, 25.31], [3.43, 1.98, 25.73], [-1.65, 4.81, 25.58], [-0.04, 2.03, 25.58], [-1.67, 2.94, 26.47], [0.01, 0.01, 26.05], [1.65, 3.04, 26.24], [0.08, 5.76, 26.24], [1.19, 4.59, 27.7], [0.36, 0.22, 50.92], [0.36, 0.22, 49.02], [1.94, 1.14, 47.94], [5.53, 1.14, 47.95], [3.74, 4.24, 47.95], [-1.33, 5.1, 46.57], [0.36, 2.17, 46.57], [2.04, 5.1, 46.57], [-1.23, 3.21, 45.19], [1.95, 3.21, 45.2], [3.74, 0.1, 45.2], [0.36, 4.12, 44.13], [0.36, 0.22, 43.56], [0.36, 4.13, 42.22], [0.36, 0.22, 41.66], [1.95, 1.13, 40.6], [5.54, 1.15, 40.6], [3.73, 4.24, 40.6], [-1.34, 5.1, 39.21], [0.36, 2.17, 39.21], [2.05, 5.1, 39.22], [-1.23, 3.21, 37.83], [1.95, 3.21, 37.83], [3.74, 0.1, 37.83], [0.36, 4.12, 36.77], [0.36, 0.22, 36.2], [0.36, 4.13, 34.86], [0.36, 0.22, 34.3], [1.93, 1.12, 33.2], [5.53, 1.14, 33.24], [3.75, 4.24, 33.24], [-1.34, 5.09, 31.82], [0.35, 2.17, 31.82], [2.07, 5.11, 31.89], [-1.16, 3.24, 30.29], [1.99, 3.17, 30.51], [3.73, 0.15, 30.51], [0.52, 4.21, 29.44], [2.78, 5.51, 28.22]], "largest_force_eV_per_A": 0.025}, "notes_on_the_results": {"warnings": ["The slab of BAs carries a field, by which its levels are put 0.42 eV higher at the interface than in its middle. The values are less sure for that.", "Alone, the slab of BAs has states deep in its gap, as a face that isn't fully reconstructed does. Its bare levels, the dipole and the work may therefore be far from a real surface's, and so may the line-up where the crystals hardly bond.", "The joined cell has rearranged, moving an atom of B in BAs by 1.8 Å and an atom of S in Pd₃P₂S₈ by 2.9 Å, and another search could end elsewhere.", "The crystals have begun to react or mix, and the values include that. These atoms have lost at least half of their shortest bonds to their own crystal, and are bonded to the other: 1 S of Pd₃P₂S₈ (from P to B).", "Alone, the slab of BAs has rearranged, moving an atom of B by 2.3 Å. Its bare levels are that slab's, and the work is measured against it."]}, "run_times": ["structure search with the learned potential PET-MAD and D3 (103 atoms): 447 s on 16 vCPUs (AMD EPYC).", "r²SCAN+rVV10 potentials and edges of a bulk crystal in our DFT code, 2 runs (2 to 13 atoms): 4 to 12 s each on 16 vCPUs (AMD EPYC, Intel Xeon).", "HSE06 band edges of a bulk crystal in our DFT code, 2 runs (2 to 13 atoms): 8 to 12 s each on 16 vCPUs (AMD EPYC, Intel Xeon).", "r²SCAN+rVV10 relaxation of a slab in our DFT code, 5 runs (39 to 103 atoms): 74 to 592 s each on 16 vCPUs (AMD EPYC, Intel Xeon).", "r²SCAN+rVV10 single point of a slab in our DFT code, 5 runs (39 to 103 atoms): 28 to 173 s each on 16 vCPUs (AMD EPYC, Intel Xeon)."]}